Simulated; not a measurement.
{"formula": "Cu6Ge5", "space_group": "C2/c", "property": "orbital make-up of the electronic states", "method": {"name": "r²SCAN, with Löwdin's projections of the states", "program": "our DFT code", "known_error": "In our tests on 61 crystals, our DFT code and VASP agreed within 0.05 eV on a centre and 1 point on a share nine times in ten, but another choice of orbitals often changes a share by 10 to 60% of itself, and typically moves a centre by 0.1 eV, or by 0.3 for an early metal's d and 0.7 for a metal's p."}, "notes": ["Our DFT code projects the states on free atoms' orbitals, made orthogonal by Löwdin's method, and our own script averages over energy, so counts and shares are approximate.", "A shell's centre is the mean energy of the middle 80% of its filled states, over all its element's atoms, and its marks are the means around their 10% and 90% points. Its count includes its share of the bonds, so a formally empty shell has one too.", "Energies are from the Fermi level, and states are counted down to −12 eV, or −17 for Ge 4s and Ge 4p. A shell may have gaps between its marks, so its centre is a mean and needn't be a level. Weight in a distant band can pull a mark far out, and the centre too.", "Densities of states are of both spins, and are converged to about 5%, except beside narrow peaks and in dips. Those at the Fermi level are averaged over about 0.1 eV, so beside a steep edge they take in its tail.", "The rest of the states lies in shells that aren't named, such as most elements' outer s, or in no orbital, as between the atoms. Most metals' empty p shells aren't projected on, so their neighbours' counts and shares take in part of that weight."], "values": {"filled_shells": {"Cu 3d": {"electrons_per_atom": 9.7, "centre_eV": -3.78, "lower_mark_eV": -5.1, "upper_mark_eV": -2.6}, "Ge 4s": {"electrons_per_atom": 1.6, "centre_eV": -8.51, "lower_mark_eV": -11.2, "upper_mark_eV": -2.1}, "Ge 4p": {"electrons_per_atom": 2.9, "centre_eV": -3.69, "lower_mark_eV": -7.6, "upper_mark_eV": -0.7}}, "states_at_the_fermi_level_per_eV_per_atom": 0.33, "mean_states_per_eV_per_atom_in_ranges_from_the_fermi_level": {"−1.5 to 0 eV": 0.37, "−0.3 to 0 eV": 0.34, "0 to 0.3 eV": 0.33, "0 to 1.5 eV": 0.31}, "shares_at_the_fermi_level_percent": {"Ge 4p": 57, "Cu 3d": 20, "Ge 4s": 13, "the rest": 10}, "states_at_the_fermi_level_per_eV_per_atom_of_its_element": {"Cu 3d": 0.12, "Ge 4s": 0.097, "Ge 4p": 0.42}}, "structure": {"cell": {"a": 10.584, "b": 6.786, "c": 9.2, "beta": 100.39}, "sites": [["Cu", "4a", 0, 0, 0], ["Cu", "4e", 0, 0.1635, 0.25], ["Cu", "8f", 0.1014, 0.4884, 0.2011], ["Cu", "8f", 0.1972, 0.009, 0.8959], ["Ge", "4e", 0, 0.8035, 0.25], ["Ge", "8f", 0.1129, 0.3352, 0.4685], ["Ge", "8f", 0.2121, 0.16, 0.1449]], "relaxed_in": "r²SCAN", "starting_structure": "a guess, made by putting other elements into another crystal's structure, and relaxing or resizing it with learned potentials"}, "ground_state": {"method": "r²SCAN", "program": "our DFT code", "energy_above_hull_meV_per_atom": 107, "magnetic_order": "none"}, "notes_on_the_results": {"notes": ["Within 1.5 eV of the Fermi level the density of states, per eV and atom and averaged over about 0.1 eV, is highest (0.54) at the lower end of that range. Within 1.5 eV of the Fermi level it is lowest (0.28) at +0.95 eV."]}, "run_times": {"this_property": ["Our DFT code, r²SCAN single point with density of states (22 atoms, 144 k-points, 1,152-point k-mesh for the density of states): 2.5 min on 16 vCPUs (AMD EPYC)."]}}